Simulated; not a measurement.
{"series": "Paramagnetic pairs with Mg on a site of B in bulk hexagonal BN, at the charge +1", "what_changes": "its partner (a small v is a vacancy)", "about": "These values are gathered from the members' own records, and the series may have further members that aren't given here. A pair of members is compared in the methods that have both. The methods disagree on it if two put it in opposite orders, each by more than any stated margin, and it's otherwise too close to tell if one is within that margin. Signs are counted likewise. A percentage is null where the mean size is within the margin. Agreement between methods doesn't show that they're right.", "quantities": [{"quantity": "the principal hyperfine coupling of ¹¹B, for the shell and along the axis where it's largest in HSE06, in MHz", "methods_and_checks": ["These are calculated by DFT in VASP, in HSE06, a dielectric-dependent PBE0, r²SCAN and PBEsol, all at HSE06's static structure, with no spin–orbit coupling. Even in the hybrids, a small isotropic part can be off by tens of per cent or more for that reason, as each record's tests on radicals show. Each cell has one k-point. For the same spin density a coupling goes as 1/S. Against measured couplings, HSE06's median error in size was 7% for nuclei other than transition-metal guests' own, which passed our check, and 39% for those, which missed it: d³ and d⁵ ions were too small, and the d⁷ and d⁸ ions of Co, Ni and Cu too large."], "members": [{"member": "C_B, S = 1/2", "HSE06": -21.0, "DD-PBE0": -21.4, "r²SCAN": -23.2, "PBEsol": -14.4}, {"member": "C_N, S = 1/2", "HSE06": -14.0, "DD-PBE0": -14.1, "r²SCAN": -16.3, "PBEsol": -10.9}, {"member": "H_i, S = 1/2", "HSE06": -22.8, "DD-PBE0": -23.2, "r²SCAN": -24.1, "PBEsol": -14.7}, {"member": "O_N, S = 1/2", "HSE06": -15.2, "DD-PBE0": -15.4, "r²SCAN": -17.6, "PBEsol": -11.1}, {"member": "Si_B, S = 1/2", "HSE06": -25.9, "DD-PBE0": -26.2, "r²SCAN": -28.6, "PBEsol": -18.2}, {"member": "v_N, S = 1/2", "HSE06": -15.0, "DD-PBE0": -15.2, "r²SCAN": -17.5, "PBEsol": -11.0}], "agreement": {"margin": 1.0, "all methods": {"on_each_member's_sign": {"agree": 6, "disagree": 0}, "on_each_pair's_order": {"agree": 11, "disagree": 0, "too_close_to_tell": 4}}, "DD-PBE0 against HSE06": {"on_each_member's_sign": {"agree": 6, "disagree": 0}, "on_each_pair's_order": {"agree": 13, "disagree": 0, "too_close_to_tell": 2}, "mean_difference": -0.267, "mean_absolute_difference_as_percent_of_the_mean_size": 1.4, "mean_absolute_difference_in_changes_between_members_as_percent_of_their_mean_size": 2.5}, "r²SCAN against HSE06": {"on_each_member's_sign": {"agree": 6, "disagree": 0}, "on_each_pair's_order": {"agree": 12, "disagree": 0, "too_close_to_tell": 3}, "mean_difference": -2.23, "mean_absolute_difference_as_percent_of_the_mean_size": 11.8, "mean_absolute_difference_in_changes_between_members_as_percent_of_their_mean_size": 9.0}, "PBEsol against HSE06": {"on_each_member's_sign": {"agree": 6, "disagree": 0}, "on_each_pair's_order": {"agree": 11, "disagree": 0, "too_close_to_tell": 4}, "mean_difference": 5.6, "mean_absolute_difference_as_percent_of_the_mean_size": 29.5, "mean_absolute_difference_in_changes_between_members_as_percent_of_their_mean_size": 43.5}}}, {"quantity": "the principal hyperfine coupling of ¹⁴N, for the shell and along the axis where it's largest in HSE06, in MHz", "methods_and_checks": ["These are calculated by DFT in VASP, in HSE06, a dielectric-dependent PBE0, r²SCAN and PBEsol, all at HSE06's static structure, with no spin–orbit coupling. Even in the hybrids, a small isotropic part can be off by tens of per cent or more for that reason, as each record's tests on radicals show. Each cell has one k-point. For the same spin density a coupling goes as 1/S. Against measured couplings, HSE06's median error in size was 7% for nuclei other than transition-metal guests' own, which passed our check, and 39% for those, which missed it: d³ and d⁵ ions were too small, and the d⁷ and d⁸ ions of Co, Ni and Cu too large."], "members": [{"member": "C_B, S = 1/2", "HSE06": 104.0, "DD-PBE0": 105.0, "r²SCAN": 108.0, "PBEsol": 75.7}, {"member": "C_N, S = 1/2", "HSE06": 100.0, "DD-PBE0": 101.0, "r²SCAN": 107.0, "PBEsol": 72.1}, {"member": "H_i, S = 1/2", "HSE06": 93.7, "DD-PBE0": 95.3, "r²SCAN": 97.9, "PBEsol": 64.0}, {"member": "O_N, S = 1/2", "HSE06": 85.8, "DD-PBE0": 86.6, "r²SCAN": 89.0, "PBEsol": 68.5}, {"member": "Si_B, S = 1/2", "HSE06": 115.0, "DD-PBE0": 116.0, "r²SCAN": 128.0, "PBEsol": 87.4}, {"member": "v_N, S = 1/2", "HSE06": 86.9, "DD-PBE0": 87.7, "r²SCAN": 90.3, "PBEsol": 69.2}], "agreement": {"margin": 1.0, "all methods": {"on_each_member's_sign": {"agree": 6, "disagree": 0}, "on_each_pair's_order": {"agree": 11, "disagree": 2, "too_close_to_tell": 2}}, "DD-PBE0 against HSE06": {"on_each_member's_sign": {"agree": 6, "disagree": 0}, "on_each_pair's_order": {"agree": 15, "disagree": 0}, "mean_difference": 1.03, "mean_absolute_difference_as_percent_of_the_mean_size": 1.1, "mean_absolute_difference_in_changes_between_members_as_percent_of_their_mean_size": 2.3}, "r²SCAN against HSE06": {"on_each_member's_sign": {"agree": 6, "disagree": 0}, "on_each_pair's_order": {"agree": 14, "disagree": 0, "too_close_to_tell": 1}, "mean_difference": 5.8, "mean_absolute_difference_as_percent_of_the_mean_size": 5.9, "mean_absolute_difference_in_changes_between_members_as_percent_of_their_mean_size": 29.5}, "PBEsol against HSE06": {"on_each_member's_sign": {"agree": 6, "disagree": 0}, "on_each_pair's_order": {"agree": 12, "disagree": 2, "too_close_to_tell": 1}, "mean_difference": -24.8, "mean_absolute_difference_as_percent_of_the_mean_size": 25.4, "mean_absolute_difference_in_changes_between_members_as_percent_of_their_mean_size": 46.2}}}]}